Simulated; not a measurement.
{"formula": "Mg4B6O13", "space_group": "I-43m", "property": "elastic stiffness", "method": {"name": "r²SCAN, from the stresses under strains of about 1% with the atoms relaxed, at 0 K", "program": "dft", "known_error": "In our tests of r²SCAN on semiconductors and insulators without moments, the bulk modulus was typically 6% from the measured one (167 crystals), and the shear modulus 4%, mostly too high (57)."}, "notes": ["The constants are the independent ones, in Voigt's notation.", "The first three moduli are a polycrystal's, as Hill's means of Reuss's and Voigt's bounds, and they give the sound speeds and the Debye temperature. The hydrostatic bulk modulus is a single crystal's, in the limit of zero pressure. The minimum conductivity is Cahill's estimate of what vibrations alone would carry in the same solid fully disordered, at high temperature, and isn't the crystal's.", "An elastically stable crystal can still have unstable vibrations.", "The remaining notes are on the crystal's structure and ground state.", "The gap in r²SCAN is typically 20 to 30% too narrow, by our tests."], "structure": {"cell": {"a": 7.48}, "sites": [["Mg", "8c", 0.1552, 0.1552, 0.1552], ["B", "12d", 0.25, 0.5, 0], ["O", "2a", 0, 0, 0], ["O", "24g", 0.1408, 0.1408, 0.4164]], "relaxed_in": "r²SCAN", "starting_structure": "a guess, made by putting other elements into another crystal's structure, and relaxing or resizing it with learned potentials"}, "values": {"bulk_modulus_GPa": 183, "shear_modulus_GPa": 92.7, "young_modulus_GPa": 238, "poisson_ratio": 0.28, "elastically_stable": true, "elastic_constants_GPa": {"C11": 300, "C12": 124, "C44": 96.1}, "density_g_per_cm3": 2.94, "hydrostatic_bulk_modulus_GPa": 183, "bulk_modulus_bounds_GPa": [183, 183], "shear_modulus_bounds_GPa": [92.7, 92.8], "universal_anisotropy_index": 0.01, "bulk_over_shear_modulus": 1.97, "young_moduli_along_x_y_z_GPa": [227, 227, 227], "linear_compressibilities_along_x_y_z_per_TPa": [1.82, 1.82, 1.82], "longitudinal_sound_speed_km_per_s": 10.2, "transverse_sound_speed_km_per_s": 5.62, "mean_sound_speed_km_per_s": 6.26, "debye_temperature_K": 893, "minimum_lattice_thermal_conductivity_W_per_m_K": 2.7}, "ground_state": {"method": "r²SCAN", "program": "dft", "energy_above_hull_meV_per_atom": 19, "magnetic_order": "none"}, "run_times": {"this_property": ["r²SCAN relaxation in a fixed cell for the elastic constants, 3 runs (23 atoms, 5×5×5 k-mesh): from 8 s (1 step) to 18 s (5 steps) on 16 vCPUs (AMD EPYC), summing to 43 s."]}}